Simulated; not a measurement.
{"property": "local vibrational modes of a defect", "host": "β-Si₃N₄", "formula": "Si3N4", "defect": "an interstitial Si", "symbol": "Si_i", "charge": "-3", "space_group_of_the_host": "P6_3/m", "series": ["Local modes of an interstitial atom in β-Si₃N₄", "Local modes of Si_i in β-Si₃N₄, by charge", "Local modes of Si_i(-3) across hosts"], "method": "Every value is calculated by DFT, and not measured, in the plane-wave PAW program VASP 6.6.1, and is in the meta-GGA r²SCAN unless it's under another method's name. The cell has 84 sites, on the lattice of r²SCAN in our DFT code, with one mean-value k-point, a cutoff of 500 eV and the PAW files N_GW_new and Si. Its charge has a uniform background, and its forces no correction for that. Each run began with a rough one in PBEsol, from neutral atoms, whose mismatch in charge can set off a BRMIX warning there. The form and spin that it starts from were the lowest at this charge in HSE06, in a search of many sites, shapes and spins in our DFT code, in which this charge is stable for some Fermi levels. That leaves out states whose carrier spreads into the host's bands. Such a search misses a lower form in about 4% of cases. r²SCAN relaxed that start, and moved the light atom (Si#1) by ±0.02 Å along three axes. The other force constants began as the perfect supercell's in r²SCAN, with guessed springs for new bonds. Those that a local mode needs were then calculated, by further moves along it, until at least 95% of it lay along calculated moves. That analysis is by our own code. To compare methods, the screened hybrid HSE06 and the GGAs PBEsol and RPBE were each set to relax the defect in that cell, and to move one light atom there along its stiffest axis. All keep that one lattice. Each method's own would change its values. There is no dispersion term, spin–orbit coupling, temperature or zero-point expansion of the lattice.", "lab_check": "For modes of heavier atoms, r²SCAN passed a check against 45 measured lines in semiconductors, with none in an oxide. It found no mode for one. Its harmonic values of the rest were 2.0% off on average and 9% at worst, and its changes between defects in one host were 8% off, with the right sign in 269 of the 270 that were over 3%. HSE06 was about 2% off, and PBEsol and RPBE 3 to 4% too low. Over both H and heavier atoms, 45 isotope shifts were 4.6% off. Most of the measured lines were read in abstracts, reviews and tables, and no mode in a gap of the host's bands was among them.", "known_error": "In 95 defects in oxides, nitrides and other crystals with wide gaps, a cell of about twice this size changed local modes by 0.5% on average and 2.6% at most, but for one that relaxed otherwise. A 2×2×2 k-mesh changed those of about 120 defects by 0.2% on average and 3% at most. Harder PAW files at 950 eV changed 115 defects' modes by 0.5% on average and 7% at most. Moving every atom changed three defects' by at most 0.2%. A mode near a band's edge can count as local in one cell and not in another, and one can be missed if it's weakly localised, above all in a gap, or if it lies mostly on a displaced neighbour. Under 1,000 cm⁻¹ HSE06's values, which come from its forces, are now and then rough. ", "definitions": "A local mode here lies outside the perfect crystal's phonon bands (over 1% above their top, or in a gap and 2.5% clear of them), and has at least 30% of its kinetic energy on the light atoms and their neighbours. The defect's other atoms may have modes of their own, which are given apart, and only where they were calculated and lie over 2% above the bands. The point group is that of the atoms within about 3 Å of the defect, to 0.05 Å. Modes that it makes degenerate are given as one, at their mean, since the cell's shape and its k-points can split them, and can lower the point group too. Wavenumbers are harmonic unless they're called anharmonic, and are for each element's commonest isotope. Whether a mode shows in infrared absorption or Raman scattering isn't calculated. A light atom's force constants and own wavenumbers are with every other atom held, along its three principal axes, and aren't lines of a spectrum. Its quartiles are those of the wavenumbers among which its kinetic energy along that axis is shared once all atoms move. Inside the host's bands these are rough, since they rest mostly on the perfect crystal's force constants, and are no sharp lines. A small v is a vacancy.", "notes": ["In its shape's description a list of an atom's neighbours stops at twelve, so more can lie within its range of lengths."], "structure_in_r²SCAN": {"shape": "One Si lies between the sites, with 3 Si at 2.34 Å and 9 N at 2.73 to 3.01 Å.", "point_group": "C3h", "atoms_Å": {"Si#1": "0.000 0.000 0.000", "Si#2": "2.123 -0.984 0.010", "Si#3": "-1.915 -1.347 0.010", "Si#4": "-0.210 2.332 0.010", "N#5": "1.101 -2.498 0.013", "N#6": "-2.715 0.296 0.012", "N#7": "1.613 2.203 0.011"}, "largest_force_left_eV/Å": 0.005}, "electrons_in_r²SCAN": {"net_spin_μB": 1, "moments_in_the_atoms'_spheres_μB": {"Si#1": 0.25}, "least_gap_within_one_spin_at_the_k_point_eV": 1.53, "energies_of_other_net_spins_above_it_unrelaxed_eV": {"3 μB": 2.84}}, "top_of_the_host's_phonon_bands_in_r²SCAN": "1121 cm⁻¹, from the force constants of a perfect cell of 168 sites. Those lack the long-range field of the longest longitudinal optical waves, which may lie higher, or in a gap. Without that field a gap among the optical bands can also close, and a mode in it then isn't listed.", "local_modes": "In r²SCAN none was found about Si#1, whose motion is shared among the host's own modes, or only weakly localised.", "light_atoms_in_r²SCAN": [{"atom": "Si#1", "neighbours_Å": {"Si#2": 2.34, "Si#4": 2.341, "Si#3": 2.341, "N#5": 2.73, "N#7": 2.731, "N#6": 2.731}, "principal_axes": [{"axis": "-0.88 0.47 0.00", "force_constant_eV/Å²": 21.3, "own_wavenumber_cm⁻¹": 455, "quartiles_cm⁻¹": [320, 430, 530]}, {"axis": "0.47 0.88 0.00", "force_constant_eV/Å²": 21.2, "own_wavenumber_cm⁻¹": 454, "quartiles_cm⁻¹": [320, 430, 530]}, {"axis": "0.00 0.00 1.00", "force_constant_eV/Å²": 5.37, "own_wavenumber_cm⁻¹": 228, "quartiles_cm⁻¹": [160, 160, 200]}]}], "own_wavenumber_of_Si#1_along_its_stiffest_axis": {"by_method_cm⁻¹": {"r²SCAN": 455, "HSE06": 454, "PBEsol": 429, "RPBE": 440}, "methods'_range_as_%_of_their_mean": 5.9}, "bonds_by_method_Å": {"mean from Si#1 to Si#2, Si#4 and Si#3": {"r²SCAN": 2.341, "HSE06": 2.344, "PBEsol": 2.361, "RPBE": 2.351}}, "host_crystal": {"primitive_cell_Å": ["0.0000 0.0000 -2.9061", "3.8027 -6.5865 0.0000", "-7.6055 0.0000 0.0000"], "supercell_matrices": {"84 sites": [[2, 1, 0], [2, -1, -1], [-2, 0, -1]]}}, "run_times": ["r²SCAN relaxation, force constants and local modes, in VASP, in the small cell (85 atoms): 1,356 s on 16 vCPUs (AMD EPYC).", "HSE06 relaxation and displacements, in VASP, in the small cell (85 atoms): 1,375 s on 32 vCPUs (AMD EPYC).", "PBEsol relaxation and displacements, in VASP, in the small cell (85 atoms): 404 s on 16 vCPUs (AMD EPYC).", "RPBE relaxation and displacements, in VASP, in the small cell (85 atoms): 401 s on 16 vCPUs (AMD EPYC).", "r²SCAN single point at another spin, in VASP, in the small cell (85 atoms): 93 s on 16 vCPUs (AMD EPYC)."]}